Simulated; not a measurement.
{"title": "Diffusion of Fe through NbSi₂, as an interstitial", "series": ["Fe in silicides, between the sites", "Guests in NbSi₂, between the sites"], "method": "Plane-wave PAW DFT in our DFT code, in a neutral periodic cell of the ideal crystal, of fixed size, at 0 K, with no zero-point energy or spin–orbit coupling. The learned potential PET-OMat-S 1.0 proposed starting structures, and gives none of the values. r²SCAN relaxed them with quicker settings: a 2×2×2 k-mesh, a smearing of 0.2 eV, coarser grids, larger cores for a host's late metals, and plane waves that fade out around 390 eV. r²SCAN's energies are single points at those structures, on a 5×5×5 mesh (interpolated from a coarser one) with that cutoff at 510 eV and a search for lower electronic and magnetic states, and are extrapolated from a smearing of 0.1 eV to none. PBEsol, RPBE and optB86b-vdW gave single points on the coarse mesh, with spin only where r²SCAN has moments and with those structures stretched to each one's own lattice, and take r²SCAN's correction for the mesh.", "search": "The potential found 10 forms and tried 19 paths between them. r²SCAN then made 11 relaxations, screened the saddles that could matter by single points, and made 3 climbing-image elastic bands, from bent starts. No saddle's vibrations were calculated. The search lets the guest push out a host atom that stays near, but adds no other defect to the ideal crystal. This is diffusion through the perfect lattice, while in a real film grain boundaries are often much faster.", "definitions": "The migration barrier is the highest saddle of the lowest path found on which the guest can travel without end, over the defect's lowest form. The highest saddle over the guest's own element is the solution energy plus the barrier. The guest comes from body-centred cubic Fe, whose atoms' moments, in μB, are 2.6 in r²SCAN, 2.1 in PBEsol, 2.2 in RPBE and 2.1 in optB86b-vdW. A relaxation volume is by how much the defect would swell the crystal at a fixed shape (which the bulk modulus also assumes), and directions are on the conventional cell's three axes.", "known_errors": "Interstitials' barriers in compounds haven't been checked against measurements. In tests, a final mesh 1.6 times as dense moved 9 barriers by 0.01 eV on average (0.4% of their size, and 0.03 eV at most), and 21 vacancies' formation energies by 0.03 eV on average (1.4% of their size, and 0.13 eV at most). Cells of twice the size moved 14 barriers by 0.09 eV on average (3.0% of their size, and 0.39 eV at most), and 12 vacancies' formation energies by 0.07 eV on average (2.3% of their size, and 0.29 eV at most). VASP in our DFT code's place moved 7 barriers by 0.01 eV on average (0.3% of their size, and 0.02 eV at most), and 4 vacancies' formation energies by 0.01 eV on average (0.3% of their size, and 0.02 eV at most). The search can miss a lower path or form. Of 53 routes that a test searched again, twice as hard and with other potentials, 4 ended with a saddle or a resting form over 0.1 eV lower, and 2 with one that much higher, by up to 23% of the barrier. ", "host": {"name": "NbSi₂", "structure": "CrSi₂ type", "space_group": "P6_222 (180)", "r²SCAN lattice constants, Å": [4.795, 4.795, 6.582], "r²SCAN bulk modulus, GPa": 185, "supercell": "162 sites, at least 13.16 Å from their images", "formation energy, eV per atom": {"r²SCAN": -0.53, "PBEsol": -0.66, "RPBE": -0.53, "optB86b-vdW": -0.53}, "r²SCAN mean Bader charges, e": {"Nb": 0.9, "Si": -0.45}, "r²SCAN chemical potentials, in eV from the pure elements'": {"Nb-rich": {"Nb": 0.0, "Si": -0.8}, "Si-rich": {"Nb": -1.6, "Si": 0.0}}}, "values": {"migration barrier, eV": {"r²SCAN": 2.13, "PBEsol": 2.33, "RPBE": 2.16, "optB86b-vdW": 2.27}, "solution energy, eV": {"r²SCAN": 1.81, "PBEsol": 1.38, "RPBE": 1.47, "optB86b-vdW": 1.32}, "highest saddle over the guest's own element, eV": {"r²SCAN": 3.94, "PBEsol": 3.71, "RPBE": 3.63, "optB86b-vdW": 3.59}, "directions": "That barrier is for travel along [0 0 1] or any equivalent.", "migration barrier in all three dimensions, eV": {"r²SCAN": 2.26, "PBEsol": 2.52, "RPBE": 2.31, "optB86b-vdW": 2.46}, "agreement": "r²SCAN, PBEsol, RPBE and optB86b-vdW put the migration barrier from 2.13 to 2.33 eV, a spread of 9% of r²SCAN's value."}, "rates": {"about": "Each is log₁₀ of a rate in s⁻¹, as ν exp(−E/kT) with that functional's energy. ν is 5.1 THz, the frequency in a sine-shaped well of the limiting hop's r²SCAN height, length and mass. That leaves out the entropy and the number of equivalent hops, which can add two or more decades, and an error of 0.1 eV is 0.75 decades at 400 °C.", "one interstitial's passages over the highest saddle": {"100 °C": {"r²SCAN": -16.1, "PBEsol": -18.8, "RPBE": -16.5, "optB86b-vdW": -18.0}, "400 °C": {"r²SCAN": -3.2, "PBEsol": -4.7, "RPBE": -3.5, "optB86b-vdW": -4.3}, "800 °C": {"r²SCAN": 2.7, "PBEsol": 1.8, "RPBE": 2.6, "optB86b-vdW": 2.0}}}, "the lowest form, in r²SCAN": {"form": "The guest lies off the sites, 1.79 Å from the nearest.", "guest's nearest atoms' distances, Å": {"Si": [2.12, 2.12, 2.12, 2.12], "Nb": [2.67, 2.67, 2.67, 2.67]}, "guest's Bader charge, e": -1.46, "guest's Bader volume, Å³": 13.7, "guest's moment, μB": 1.14, "relaxation volume, Å³": 13.7, "guest's moment in the other methods, μB": {"PBEsol": 0.0, "RPBE": 0.26, "optB86b-vdW": 0.0}, "atoms around the guest (x y z from it, Å)": "Si -1.50 -0.78 -1.28; Si 1.50 0.78 -1.28; Si 1.50 -0.78 1.29; Si -1.50 0.78 1.29; Nb 1.24 -2.10 -1.08; Nb -1.24 2.10 -1.08; Nb -1.24 -2.10 1.09; Nb 1.24 2.10 1.09; Nb 0.00 0.00 -3.27; Nb 0.00 0.00 3.27"}, "the highest saddle, in r²SCAN": {"on a hop in which": "the guest moves 2.19 Å", "guest's nearest atoms' distances, Å": {"Si": [2.1, 2.1, 2.45, 2.47, 2.7, 2.72], "Nb": [2.38, 2.7]}, "guest's Bader charge, e": -0.59, "guest's Bader volume, Å³": 12.4, "guest's moment, μB": 1.83, "relaxation volume, Å³": 15.8, "atoms around the guest (x y z from it, Å)": "Si -1.33 -1.60 0.27; Si 2.05 0.35 -0.30; Nb -1.19 2.06 -0.01; Si 0.07 1.19 2.14; Si -1.07 0.53 -2.16; Nb 1.35 -2.34 -0.01; Si 0.19 -1.52 2.23; Si 1.23 -0.92 -2.25; Nb -2.30 -0.18 2.18; Nb 1.30 1.90 -2.21; Nb 2.52 -0.22 2.16; Nb -1.08 -2.30 -2.19"}, "path": {"about": "Energies here are r²SCAN's with the quicker settings, over form A, which is the lowest with the final ones. These hops can be repeated without end, and each round advances the guest by 2.19 Å along [0 0 1] on average.", "forms": {"A": {"energy, eV": 0.0, "form": "The guest lies off the sites, 1.79 Å from the nearest."}, "B": {"energy, eV": 0.7, "form": "The guest lies off the sites, 1.71 Å from the nearest."}}, "hops": [{"from": "B", "to": "B", "in which": "the guest moves 2.19 Å", "top, eV": 2.14}]}, "run_times": ["r²SCAN relaxation of the perfect supercell, in our DFT code (162 atoms): 75 s on 16 vCPUs (AMD EPYC).", "r²SCAN single points at the full cutoff, on the fine mesh with a search for lower electronic states, and on the coarse mesh, in our DFT code, 4 runs (162 to 163 atoms): 34 to 53 s each on one H100.", "single points in PBEsol, RPBE, optB86b-vdW, in our DFT code, 2 runs (162 to 163 atoms): 11 to 133 s each on one H100.", "relaxations of a reference crystal or molecule in each functional, in our DFT code, 8 runs (1 to 9 atoms): 6 to 70 s each on 8 vCPUs (AMD EPYC, AMD EPYC 9755).", "a search for forms and paths with the learned potential PET-OMat-S 1.0, which only proposes structures (163 atoms): 464 s on 8 vCPUs (AMD EPYC).", "a stretch of the search for the lowest path, which is many r²SCAN relaxations and elastic bands, in our DFT code (163 atoms): 379 s on one H100."]}